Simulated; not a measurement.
{"formula": "SrLaPd4Si4", "space_group": "P4/mmm", "property": "plasma frequency and Fermi velocity", "method": {"name": "r²SCAN", "program": "The DFT code and BoltzTraP2 26.3.1", "known_error": "In our tests on 28 metals, its plasma frequencies missed the measured ones by 13% in the median and were mostly too high, most of all in the magnets Fe and FeSn, at 1.7 and 2.6 times the measured."}, "notes": ["BoltzTraP2 interpolated the bands from 4807 irreducible k-points. The sums over the Fermi surface are at 300 K, without spin–orbit coupling. The plasma frequency is Drude's, unscreened. All electrons are taken to have one mean free path λ, which isn't calculated. Correlations that make electrons heavier are left out."], "values": {"plasma_frequency_eV": 4.83, "rms_fermi_velocity_1e5_m_per_s": 5.56, "resistivity_times_mean_free_path_1e-16_ohm_m2": 12.5, "lowest_plasma_frequency_eV": 4.65, "highest_plasma_frequency_eV": 5.17, "resistivity_times_mean_free_path_along_best_axis_1e-16_ohm_m2": 12.3, "resistivity_times_mean_free_path_along_worst_axis_1e-16_ohm_m2": 12.6}, "structure": {"cell": {"a": 4.304, "c": 9.927}, "sites": [["Sr", "1a", 0, 0, 0], ["La", "1d", 0.5, 0.5, 0.5], ["Pd", "4i", 0, 0.5, 0.2501], ["Si", "2g", 0, 0, 0.3777], ["Si", "2h", 0.5, 0.5, 0.1266]], "relaxed_in": "r²SCAN", "starting_structure": "a guess, made by putting other elements into another crystal's structure, and relaxing or resizing it with learned potentials"}, "ground_state": {"method": "r²SCAN", "program": "dft", "energy_above_hull_meV_per_atom": 3, "magnetic_order": "none"}, "notes_on_the_results": {"notes": ["The plasma frequency is 4.65 eV in the ab plane and 5.17 along c, with a root mean square of 4.83. On their own k-mesh, these sums have 0.53 states per eV and atom at the Fermi level.", "The resistivity times λ is 12.6 × 10⁻¹⁶ Ω m² in the ab plane and 12.3 along c, with a harmonic mean of 12.5."]}, "run_times": {"this_property": ["r²SCAN single point with band energies (10 atoms, 256 k-points, bands at 50 k-points): 15 s on 4 vCPUs (AMD EPYC).", "r²SCAN single point with band energies, 14 runs (10 atoms, 256 k-points): from 7 s (bands at 126 k-points) to 31 s (bands at 1,202 k-points) on 16 vCPUs (AMD EPYC), summing to 4.2 min.", "BoltzTraP2, band interpolation and Boltzmann transport, 5 runs (10 atoms, 8 bands): from 6 s (50 irreducible k-points) to 26 s (1,771 irreducible k-points) on 4 vCPUs (AMD EPYC), summing to 56 s.", "BoltzTraP2, band interpolation and Boltzmann transport (10 atoms, 8 bands, 4,807 irreducible k-points): 2.0 min on 32 vCPUs (AMD EPYC).", "Together these used 2.3 vCPU-hours."]}}